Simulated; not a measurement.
{"property": "binding of a point defect to a dislocation", "host": "Mo", "host_structure": "bcc", "dislocation": "1/2⟨111⟩ 71° mixed dislocation", "burgers_vector": "1/2⟨111⟩, 2.71 Å long", "line": "⟨111⟩", "glide_plane": "{110}", "defect": "In in place of Mo", "series": ["Substitutes for Mo, and its vacancy, at the 1/2⟨111⟩ 71° mixed dislocation in Mo, by defect", "In in place of Mo at the dislocations of Mo, by dislocation", "Substitutional In at the 1/2⟨111⟩ 71° mixed dislocation in bcc elements, by host"], "definition": "The defect's energy in the perfect crystal less that at its best place found at the core, each over the same cell without it, so that a positive value means attraction. The defect is defined by the atoms added and removed, and may take any shape.", "cell": "A periodic cell of 609 atoms, 8.1 Å long along the line, has two straight dislocations of opposite sign. Each lies 22 Å from the nearest other, and the cell was strained to cancel its mean normal stresses across the line, which leaves shear stresses of up to 0.6 GPa. One dislocation takes the defect.", "method": "Plane-wave PAW DFT in our DFT code, at 0 K, with no vibrations or spin–orbit coupling. Every run has a cutoff of 330 eV (the middle of its fade, and below the program's default for many elements) and Gaussian smearing of 0.25 eV. PBEsol relaxed the structures, at its own lattice. The values in r²SCAN and RPBE are single points on those, scaled to each one's own volume. Each supercell's energy follows our DFT code's search for lower electronic states, magnetic ones included. The reference is a perfect supercell of 216 atoms with the same length along the line. Forces are under 0.02 eV/Å, with the atoms over 11 Å across the line from the defect held, on a 1×1×2 k-mesh that is shifted by a quarter step. Half-shifted meshes of 2×2×8 and 3×3×8 in the two cells, run from the same moments with no new search, change PBEsol's binding by +0.08 eV, which is added to each method's value. They also decide between places within 0.08 eV.", "search": "At the core the learned potential PET-MAD made 33 relaxations, from unlike sites and from random leaps. DFT relaxed 5 structures: the lowest of those and some sites picked for their strain or bonding. The perfect crystal was searched likewise, with 1 in DFT.", "known_errors": "This kind of calculation narrowly missed its check against measurements. r²SCAN gave 9 of 13 bindings within a factor of 1.5 (median error 18%), while H in Al, N in Fe, O in Ta and Ag in Al were 36 to 70% too weak. Differences between like cases had 13 of 16 signs right, but a median error of 53%, where 50% was allowed. That covers only the hosts Al, Fe, Ni, Cu, Ag, Ta and W. In a test with embedded-atom potentials, this cell bound a vacancy 9% more strongly in W and 9% more strongly in Fe than a cell over twice as wide. In 5 DFT repeats, a line at least half as long again changed the binding by 0.015 eV (3%) on average. In 11 random cases, a search twice as wide and from another seed changed none by over 0.03 eV (3%). On nine bindings in Al, Cu, Mo and W, eight of them in smaller cells, r²SCAN in VASP differed by 0.012 eV (2%) on average, and by at most 0.035 eV (9%). On 27 in Al, Nb and Ta it differed by 0.029 eV (4%) on average, and most for Fe, whose moments differed too: by 0.12 eV (14%) in Ta, and by 0.23 eV in Nb, where our DFT code found no binding. In 58 tests of r²SCAN, PBEsol and RPBE on small cells, these settings gave forces within 0.5% of those at 600 eV with the default cores.", "binding_energy_eV": {"PBEsol": 0.87, "r²SCAN": 0.9, "RPBE": 0.9}, "agreement": "All find attraction. They span 0.03 eV, or 3% of their mean size.", "by_place": {"about": "PBEsol's binding at each unlike place that it relaxed, on the relaxations' mesh, plus the finer meshes' change of the best place's binding. So the other rows can be 0.1 eV off.", "columns": ["x from the core's middle (Å)", "y", "the clean site's volume (% over the crystal's)", "nearest atoms", "binding (eV)"], "rows": [[-1.3, 1.9, 12.4, "14 Mo at 2.76–3.44 Å", 0.87], [0.0, 3.8, 7.5, "14 Mo at 2.80–3.28 Å", 0.47], [-18.5, 0.2, 0.0, "14 Mo at 2.78–3.12 Å", 0.1, "between the dislocations"], [1.2, -0.4, -3.1, "12 Mo at 2.59–3.16 Å", 0.04], [0.0, -2.8, -4.9, "14 Mo at 2.67–3.06 Å", -0.23]]}, "structures_in_PBEsol": {"about": "Of the main states. Atoms are given in Å from the guest, with z along the line, and at the core y normal to {110}. The crystal's nearest neighbours are 2.71 Å apart. A Löwdin charge depends on its basis, and suits only a comparison of the two places.", "clean_core": {"atoms_unlike_the_crystal's_by_common_neighbour_analysis_in_2.71_ang_of_line": {"other": 4}}, "at_the_core": {"ang_from_the_core's_middle": 2.3, "side": "away from the extra half-plane (stretched)", "clean_site's_Voronoi_volume_percent_over_the_crystal's": 12.4, "nearest_atoms": "14 Mo at 2.76–3.44 Å", "ang_off_its_site": 0.21, "host_atoms_that_moved_over_0.3_bonds": 0, "Lowdin_charge_e": -0.8, "moment_added_to_the_cell_muB": 0.0, "atoms": ["In 0.00 0.00 0.00", "Mo 1.47 2.18 -0.84", "Mo 0.15 -2.45 -1.27", "Mo -0.21 0.02 2.78", "Mo -1.45 2.22 0.93", "Mo 0.17 -2.40 1.46", "Mo -0.19 -0.04 -2.82", "Mo -1.38 2.14 -1.80", "Mo 1.38 2.08 1.91", "Mo -3.00 0.09 -1.04", "Mo -2.18 -2.23 0.64", "Mo 3.02 0.02 1.17", "Mo 2.99 0.03 -1.55", "Mo -2.97 0.11 1.68", "Mo 2.46 -2.37 -0.41", "Mo -2.19 -2.24 -2.08"]}, "in_the_perfect_crystal": {"nearest_atoms": "14 Mo at 2.77–3.11 Å", "ang_off_its_site": 0.0, "host_atoms_that_moved_over_0.3_bonds": 0, "Lowdin_charge_e": -0.8, "moment_added_to_the_cell_muB": 0.0, "atoms": ["In 0.00 0.00 0.00", "Mo 0.00 0.00 -2.77", "Mo 0.00 0.00 2.77", "Mo -2.63 0.00 -0.93", "Mo 2.63 0.00 0.93", "Mo -1.31 -2.27 0.93", "Mo 1.31 2.28 -0.93", "Mo 1.32 -2.28 -0.93", "Mo -1.32 2.28 0.93", "Mo 1.27 -2.20 1.80", "Mo -1.27 2.20 -1.80", "Mo -1.27 -2.20 -1.80", "Mo 2.54 0.00 -1.80", "Mo 1.27 2.20 1.80", "Mo -2.54 0.00 1.80"]}}, "run_times": ["PBEsol relaxation of the host alone in the dipole's cell, with a search for lower electronic states, in our DFT code (609 atoms): 175 s on one H200.", "a search of a defect's sites and shapes, with the learned potential PET-MAD, 2 runs (216 to 609 atoms): 54 to 163 s each on 16 vCPUs (AMD EPYC, Intel Xeon).", "PBEsol relaxation of the defect in the dipole's cell, with a search for lower electronic states, in our DFT code, 5 runs (609 atoms): 157 to 180 s each on one H100.", "PBEsol single point of the host alone in the dipole's cell, on a finer mesh, in our DFT code (609 atoms): 94 s on one H100.", "PBEsol single point of the defect in the dipole's cell, on a finer mesh, in our DFT code (609 atoms): 97 s on one H100.", "r²SCAN single point of the defect in the dipole's cell, with a search for lower electronic states, in our DFT code (609 atoms): 260 s on one H100.", "r²SCAN single point of the host alone in the dipole's cell, with a search for lower electronic states, in our DFT code (609 atoms): 256 s on one H100.", "RPBE single point of the defect in the dipole's cell, with a search for lower electronic states, in our DFT code (609 atoms): 141 s on one H100.", "RPBE single point of the host alone in the dipole's cell, with a search for lower electronic states, in our DFT code (609 atoms): 140 s on one H200.", "PBEsol relaxation of the host alone in the perfect supercell, with a search for lower electronic states, in our DFT code (216 atoms): 694 s on 16 vCPUs (AMD EPYC).", "PBEsol relaxation of the defect in the perfect supercell, with a search for lower electronic states, in our DFT code (216 atoms): 727 s on 16 vCPUs (AMD EPYC).", "PBEsol single point of the host alone in the perfect supercell, on a finer mesh, in our DFT code (216 atoms): 24 s on one H100.", "PBEsol single point of the defect in the perfect supercell, on a finer mesh, in our DFT code (216 atoms): 25 s on one H200.", "r²SCAN single point of the defect in the perfect supercell, with a search for lower electronic states, in our DFT code (216 atoms): 1,308 s on 16 vCPUs (AMD EPYC).", "r²SCAN single point of the host alone in the perfect supercell, with a search for lower electronic states, in our DFT code (216 atoms): 1,395 s on 16 vCPUs (AMD EPYC).", "RPBE single point of the defect in the perfect supercell, with a search for lower electronic states, in our DFT code (216 atoms): 670 s on 16 vCPUs (AMD EPYC).", "RPBE single point of the host alone in the perfect supercell, with a search for lower electronic states, in our DFT code (216 atoms): 748 s on 16 vCPUs (AMD EPYC)."]}